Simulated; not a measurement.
{"formula": "FrHg3Cl7", "space_group": "C2/m", "property": "band gap", "method": {"name": "HSE06, without phonons or spin–orbit coupling, but for the values that name the coupling", "program": "dft", "known_error": "In our tests on 150 semiconductors to which it gave 1 to 4 eV, HSE06 missed the measured gap by 0.3 eV on average, and was up to about 1 eV too narrow in ionic ones."}, "notes": ["The change that spin–orbit coupling makes to the gap is from HSE06 made self-consistent with it.", "Coordinates of k are in the reciprocal axes of the conventional cell.", "The remaining notes are on the crystal's structure and ground state.", "Nearly all the compounds of Fr from which the hull is built are copies of like elements' compounds, so a missing competing phase is likelier than usual."], "caution": "The crystal's structure or ground state is in some doubt; see the notes after the results.", "structure": {"cell": {"a": 8.752, "b": 10.542, "c": 6.703, "beta": 91.89}, "sites": [["Fr", "2a", 0, 0, 0], ["Hg", "2b", 0, 0.5, 0], ["Hg", "4h", 0, 0.2663, 0.5], ["Cl", "2c", 0, 0, 0.5], ["Cl", "4i", 0.3518, 0, 0.2833], ["Cl", "8j", 0.1716, 0.2909, 0.2341]], "relaxed_in": "r²SCAN+rVV10", "starting_structure": "a guess, made by putting other elements into another crystal's structure, with its cell estimated from like compounds, by learned potentials and a fit to DFT's volumes"}, "values": {"band_gap_eV": 3.45, "gap_type": "indirect", "valence_top_at": "zone-boundary point k = (0.5, 0.5, 0)", "conduction_bottom_at": "Γ", "least_direct_gap_eV": 3.54, "least_direct_gap_at": "Γ", "band_gap_with_spin_orbit_eV": 3.42, "least_direct_gap_with_spin_orbit_eV": 3.48}, "ground_state": {"method": "r²SCAN+rVV10", "program": "dft", "energy_above_hull_meV_per_atom": 25, "band_gap_eV": 2.6, "band_gap_with_spin_orbit_eV": 2.57, "magnetic_order": "none"}, "notes_on_the_results": {"notes": ["The remaining notes are on the crystal's structure and ground state.", "The crystal's strongest bonds, judged by their lengths, formed layers before its relaxation, and now form a three-dimensional network."]}, "run_times": {"this_property": ["HSE06 single point with band energies (11 atoms, 36 k-points, bands at 6 k-points): 21 s on 32 vCPUs (Intel Xeon).", "HSE06 single point with band energies (11 atoms, 18 k-points, bands at 1 k-point): 18 s on 16 vCPUs (Intel Xeon).", "HSE06+SOC single point with band energies (11 atoms, 18 k-points, bands at 1 k-point): 3.9 min on 32 vCPUs (Intel Xeon).", "Together these used 2.3 vCPU-hours."]}}